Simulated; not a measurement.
{"material": "P6₃/mmc V₂GaC(0001) on R3m InGaZnO₄(11-20)", "family": "metals on semiconductors and insulators", "design": {"substrate": "InGaZnO4", "film": "V2GaC", "fit": 1}, "method": "One abrupt interface between two stoichiometric slabs in vacuum, at 0 K, with the film strained to the substrate. Indices are on the axes of each space group's standard setting. Each crystal was relaxed beforehand in r²SCAN+rVV10 in VASP. The learned potential PET-MAD ranked its faces and endings, and with D3 chose the arrangement, and but for magnetic metals and some other magnets set the film's thinning and inner displacements and each slab's far face, which DFT holds as they are. r²SCAN+rVV10 in our DFT code (PAW, 480 eV, dipole correction) relaxed up to 6 Å on each side of the interface, and the same atoms of each slab alone, for up to three pairs of endings. The values are those of the pair with the highest work of separation less the cost of its two cuts, which is the potential's less what the bare slabs gain in DFT. Band edges are those of the unstrained bulk crystals in HSE06, plus any spin–orbit shift from r²SCAN in VASP, lined up by the atoms' potentials in each slab's middle, and followed to the interface along any field there.", "check_against_measurements": {"summary": "The barriers were compared with published measurements on 249 pairs, whatever face was measured and with a pair's two barriers related by its measured gap, and were 0.45 eV off for electrons and 0.53 for holes (root mean square), with the largest misses on wide gaps. Their differences between two substrates under one metal beat predicting none, though for electrons only narrowly without the gaps of over 5 eV, but those between two metals on one substrate didn't: they were 0.44 eV off against 0.38, though 70% of those measured at 0.2 eV or more had the right sign. The works were compared with those of 62 pairs, mostly from liquid drops on ceramics or glass and then raised by 28% (the median by which the solid metals' calculated surface energies exceed their liquids' measured surface tensions), and were 0.76 J/m² too high on average, most of all on nitrides, SiC and diamond, and their differences were worse than predicting none (1.04 against 0.54 J/m²). The dipole is unchecked. Where two metals' barriers were calculated to differ by 0.65 eV or more, the measured difference was typically a third of that, so a ranking of metals is the calculation's, and may not hold in real contacts. The 25 electron barriers that were calculated at 0.6 eV or less, with 1.5 eV or more for holes, were 0.5 eV too low on average. About a fifth of the library was added after this comparison: most of its magnets, ordered alloys and semimetals, every crystal of over 24 atoms, and those with Pr, Nd or a noble gas. Eleven electron barriers with those metals, seven of them Cr's, were then 0.77 eV off, or 0.43 without Cr on BN, which was 2.2 eV too low. Three more were stopped unfinished.", "properties": {"electron barrier": {"bar": "missed, with an error in a change of substrate of 0.63 eV, against a bar of 0.40 and 1.31 for predicting no change", "least_change_taken_as_resolved": "0.65 eV"}, "hole barrier": {"bar": "missed, with an error in a change of substrate of 0.80 eV, against a bar of 0.40 and 1.71 for predicting no change", "least_change_taken_as_resolved": "0.8 eV"}}, "failed": {"a barrier's change between two metals on one substrate": "an error of 0.44 eV, against a bar of 0.40 and 0.38 for predicting no change", "work of separation": "an error in a change of 1.04 J/m², against a bar of 0.45 and 0.54 for predicting no change"}}, "warnings": ["InGaZnO₄ is a small ordered cell, which stands for a crystal whose mixed atoms are usually disordered. Its gap and band edges may differ from a random one's by a few tenths of an eV.", "Nothing tests whether the two crystals would react, or whether this interface could be grown. Other faces, endings or oxygen contents can give very different values."], "caution": "Some of these results are doubtful; see the notes after them.", "substrate": {"formula": "InGaZnO4", "space_group": "R3m", "lattice_lengths_A": [3.31, 3.31, 25.721], "face": "(11-20)", "cells_in_the_ending": 1, "outer_planes_before_relaxing": "InGaZnO₄, InGaZnO₄ at 1.7 Å", "hse06_gap_eV": 2.99, "r2scan_rvv10_gap_without_spin_orbit_coupling_eV": 1.71, "spin_orbit_coupling_included": true, "bare_ionisation_energy_eV": 7.15, "bare_electron_affinity_eV": 4.16}, "film": {"formula": "V2GaC", "space_group": "P6_3/mmc", "lattice_lengths_A": [2.912, 2.912, 12.758], "face": "(0001)", "cells_in_the_ending": 1, "outer_planes_before_relaxing": "V, C at 1.1 Å, V at 2.2 Å", "note": "The lattice lengths are the unstrained crystal's, and the bare levels the strained film's.", "bare_work_function_eV": 4.93}, "fit": "14 cells of V₂GaC(0001) on 2 of InGaZnO₄(11-20), with [1-210] along [1-100], in 98.3 Å² and 266 atoms; the film is strained by −0.7% and −3.7% in the plane and +1.7% along its normal", "values": {"electron_barrier_eV": -0.18, "hole_barrier_eV": 3.16, "work_of_separation_J_per_m2": 3.31, "shortest_distance_across_A": 1.92, "interface_dipole_eV": 0.95}, "standard_errors": {"electron_barrier_eV": 0.2, "hole_barrier_eV": 0.2, "interface_dipole_eV": 0.2}, "definitions": {"electron_barrier_eV": "The substrate's conduction edge less the Fermi level.", "hole_barrier_eV": "The Fermi level less the substrate's valence edge.", "work_of_separation_J_per_m2": "The energy to part the interface into two relaxed slabs, with the film still strained.", "shortest_distance_across_A": "The shortest distance between an atom of the substrate and one of the film.", "interface_dipole_eV": "How far joining raises the film's levels against the substrate's, from where a common vacuum level puts them.", "standard_errors": "Rough allowances for tied endings, a field in a slab, charge in r²SCAN's bands or a semimetal's gap on the k-mesh. They aren't statistical, and leave out the method's own error."}, "search": ["the learned potential PET-MAD, with D3's dispersion, relaxed 32 placings of 2 pairs of endings, and has a work of separation of 3.87 J/m² for this one", "InGaZnO₄ ends, before relaxing and in one cell of its face, in InGaZnO₄, InGaZnO₄ at 1.7 Å", "V₂GaC ends, before relaxing and in one cell of its face, in V, C at 1.1 Å, V at 2.2 Å"], "other_endings": [], "bonding": "shortest distance across 1.92 Å (V–O, the film's atom first); contacts within 1.17 times their covalent radii and 0.7 Å of both atoms' shortest: V–O 17.3 per nm² at 1.92–2.20 Å, V–Ga 5.1 per nm² at 2.50–2.67 Å, V–Zn 3.1 per nm² at 2.56–2.66 Å, V–In 3.1 per nm² at 2.63–2.72 Å", "structure": {"cell_A": [[5.733, 0.0, 0.0], [-1.911, 17.147, 0.0], [0.0, 0.0, 43.2]], "symbols": "Zn In Ga O O O O Zn In Ga O O O O Zn In Ga O O O O Zn In Ga O O O O Zn In Ga O O O O Zn In Ga O O O O Zn In Ga O O O O Zn In Ga O O O O Zn In Ga O O O O Zn In Ga O O O O Zn In Ga O O O O Zn In Ga O O O O Zn In Ga O O O O Zn In Ga O O O O Zn In Ga O O O O Zn In Ga O O O O Zn In Ga O O O O Zn In Ga O O O O Zn In Ga O O O O Zn In Ga O O O O Zn In Ga O O O O Zn In Ga O O O O Ga V C V Ga V C V Ga V C V Ga V C V Ga V C V Ga V C V Ga V C V Ga V C V Ga V C V Ga V C V Ga V C V Ga V C V Ga V C V Ga V C V Ga V C V Ga V C V Ga V C V Ga V C V Ga V C V Ga V C V Ga V C V Ga V C V Ga V C V Ga V C V Ga V C V Ga V C V Ga V C V Ga V C V", "substrate_atoms": 154, "positions_from_the_learned_potential_A": [[0.37, 0.28, 7.25], [1.93, 3.44, 7.14], [3.63, 6.02, 7.15], [1.78, 5.73, 7.02], [3.84, 7.83, 6.91], [3.89, 4.18, 6.88], [0.31, 2.14, 6.99], [1.01, 17.14, 8.53], [4.8, 3.05, 8.55], [0.92, 6.09, 8.63], [4.77, 6.1, 8.7], [1.03, 8.07, 8.52], [0.88, 4.14, 8.86], [2.91, 2.0, 8.55], [-1.89, 17.13, 10.3], [1.91, 2.96, 10.31], [3.82, 6.05, 10.31], [1.92, 6.18, 10.29], [3.87, 8.07, 10.24], [3.79, 4.1, 10.27], [-0.02, 1.94, 10.28], [2.87, 0.01, 11.94], [4.78, 3.03, 11.94], [0.96, 6.06, 11.94], [4.78, 6.07, 11.94], [0.96, 8.02, 11.94], [0.96, 4.11, 11.94], [2.87, 1.97, 11.94], [-0.0, 0.01, 13.59], [1.91, 3.03, 13.59], [3.82, 6.06, 13.59], [1.91, 6.07, 13.59], [3.82, 8.02, 13.59], [3.82, 4.11, 13.59], [0.0, 1.97, 13.59], [2.87, 0.01, 15.25], [4.78, 3.03, 15.25], [0.96, 6.06, 15.25], [4.78, 6.07, 15.25], [0.96, 8.02, 15.25], [0.96, 4.11, 15.25], [2.87, 1.97, 15.25], [-0.0, 0.01, 16.9], [1.91, 3.03, 16.9], [3.82, 6.06, 16.9], [1.91, 6.07, 16.9], [3.82, 8.02, 16.9], [3.82, 4.11, 16.9], [0.0, 1.97, 16.9], [2.87, 0.01, 18.56], [4.78, 3.03, 18.56], [0.96, 6.06, 18.56], [4.78, 6.07, 18.56], [0.96, 8.02, 18.56], [0.96, 4.11, 18.56], [2.87, 1.97, 18.56], [-1.83, 17.12, 20.12], [1.92, 3.02, 20.14], [3.81, 6.02, 20.21], [1.89, 6.04, 20.23], [3.83, 8.01, 20.26], [3.84, 4.07, 20.28], [0.01, 1.93, 20.22], [3.1, 0.0, 21.91], [4.83, 2.9, 21.92], [0.87, 6.0, 21.85], [4.69, 6.05, 21.93], [0.91, 7.96, 21.84], [0.84, 4.01, 21.75], [2.93, 1.98, 21.86], [-1.45, 16.94, 23.29], [2.01, 3.28, 23.34], [3.67, 6.55, 23.45], [2.0, 5.63, 23.31], [-0.85, 8.95, 24.26], [4.71, 3.98, 24.22], [0.09, 1.7, 23.79], [2.28, 8.85, 7.25], [3.85, 12.01, 7.14], [-0.19, 14.59, 7.15], [3.69, 14.31, 7.02], [0.01, 16.41, 6.91], [0.07, 12.75, 6.88], [2.22, 10.71, 6.99], [-0.9, 8.57, 8.53], [0.98, 11.62, 8.55], [2.83, 14.66, 8.63], [0.95, 14.67, 8.7], [2.94, 16.64, 8.52], [2.79, 12.71, 8.86], [-0.91, 10.57, 8.55], [1.93, 8.55, 10.3], [3.82, 11.54, 10.31], [-0.01, 14.63, 10.31], [3.83, 14.75, 10.29], [0.05, 16.65, 10.24], [-0.03, 12.67, 10.27], [1.89, 10.51, 10.28], [-0.96, 8.58, 11.94], [0.96, 11.61, 11.94], [2.87, 14.63, 11.94], [0.96, 14.65, 11.94], [2.87, 16.6, 11.94], [2.87, 12.68, 11.94], [-0.96, 10.55, 11.94], [1.91, 8.58, 13.59], [3.82, 11.61, 13.59], [0.0, 14.63, 13.59], [3.82, 14.65, 13.59], [0.0, 16.6, 13.59], [0.0, 12.68, 13.59], [1.91, 10.55, 13.59], [-0.96, 8.58, 15.25], [0.96, 11.61, 15.25], [2.87, 14.63, 15.25], [0.96, 14.65, 15.25], [2.87, 16.6, 15.25], [2.87, 12.68, 15.25], [-0.96, 10.55, 15.25], [1.91, 8.58, 16.9], [3.82, 11.61, 16.9], [-0.0, 14.63, 16.9], [3.82, 14.65, 16.9], [0.0, 16.6, 16.9], [-0.0, 12.68, 16.9], [1.91, 10.55, 16.9], [-0.96, 8.58, 18.56], [0.96, 11.61, 18.56], [2.87, 14.63, 18.56], [0.96, 14.65, 18.56], [2.87, 16.6, 18.56], [2.87, 12.68, 18.56], [-0.96, 10.55, 18.56], [1.92, 8.57, 20.17], [3.83, 11.65, 20.14], [0.02, 14.67, 20.18], [3.85, 14.65, 20.23], [0.08, 16.66, 20.29], [0.02, 12.72, 20.23], [1.92, 10.55, 20.24], [-0.92, 8.65, 21.85], [0.95, 11.65, 21.83], [2.92, 14.63, 21.96], [1.05, 14.82, 21.79], [3.07, 16.57, 21.86], [2.88, 12.72, 21.85], [-0.97, 10.58, 21.79], [2.0, 8.55, 23.33], [3.81, 11.6, 23.37], [0.12, 14.73, 23.4], [3.0, 14.51, 24.02], [1.53, 17.07, 24.12], [0.08, 12.83, 23.41], [1.7, 10.49, 23.45], [3.17, 11.31, 36.32], [3.13, 12.95, 34.2], [1.72, 12.13, 33.08], [3.17, 11.32, 31.94], [3.11, 12.96, 29.81], [3.16, 11.35, 27.67], [1.71, 12.16, 26.47], [3.12, 13.1, 25.49], [4.67, 8.86, 36.32], [-1.1, 10.5, 34.2], [3.22, 9.68, 33.08], [4.67, 8.87, 31.94], [-1.1, 10.52, 29.82], [4.69, 8.87, 27.76], [3.24, 9.69, 26.58], [-1.06, 10.41, 25.55], [3.03, 16.21, 36.32], [4.91, 0.7, 34.2], [1.58, 17.03, 33.08], [3.03, 16.22, 31.94], [4.89, 0.71, 29.83], [3.04, 16.25, 27.7], [1.57, 17.03, 26.64], [4.82, 0.71, 25.39], [-1.2, 13.76, 36.32], [-1.24, 15.4, 34.2], [3.08, 14.58, 33.08], [-1.2, 13.77, 31.94], [-1.25, 15.4, 29.83], [-1.19, 13.79, 27.71], [3.07, 14.63, 26.65], [-1.28, 15.38, 25.36], [0.3, 11.31, 36.32], [0.26, 12.95, 34.2], [-1.15, 12.13, 33.08], [0.3, 11.32, 31.94], [0.26, 12.95, 29.82], [0.32, 11.35, 27.67], [-1.16, 12.17, 26.55], [0.22, 12.98, 25.39], [1.81, 8.86, 36.32], [1.77, 10.5, 34.2], [0.35, 9.68, 33.08], [1.8, 8.87, 31.94], [1.77, 10.51, 29.81], [1.85, 8.85, 27.67], [0.41, 9.68, 26.61], [1.8, 10.5, 25.34], [4.81, 3.96, 36.32], [4.77, 5.6, 34.2], [3.36, 4.78, 33.08], [4.81, 3.97, 31.94], [4.76, 5.61, 29.83], [4.81, 3.97, 27.75], [3.32, 4.79, 26.59], [4.77, 5.5, 25.5], [0.58, 1.51, 36.32], [0.54, 3.15, 34.2], [4.86, 2.33, 33.08], [0.58, 1.52, 31.94], [0.53, 3.14, 29.83], [0.57, 1.5, 27.69], [4.82, 2.31, 26.62], [0.37, 3.08, 25.42], [0.17, 16.21, 36.32], [2.04, 0.7, 34.2], [-1.29, 17.03, 33.08], [0.17, 16.22, 31.94], [2.01, 0.69, 29.83], [0.12, 16.22, 27.68], [-1.3, 17.05, 26.49], [2.13, 0.65, 25.42], [1.67, 13.76, 36.32], [1.63, 15.4, 34.2], [0.22, 14.58, 33.08], [1.67, 13.77, 31.94], [1.61, 15.4, 29.81], [1.64, 13.77, 27.69], [0.21, 14.61, 26.52], [1.68, 15.46, 25.39], [0.44, 6.41, 36.32], [0.4, 8.05, 34.2], [4.72, 7.23, 33.08], [0.44, 6.42, 31.94], [0.42, 8.05, 29.82], [0.46, 6.4, 27.69], [4.75, 7.22, 26.61], [0.35, 8.08, 25.5], [1.94, 3.96, 36.32], [1.9, 5.6, 34.2], [0.49, 4.78, 33.08], [1.94, 3.97, 31.94], [1.89, 5.59, 29.82], [1.91, 3.94, 27.67], [0.51, 4.76, 26.56], [1.88, 5.63, 25.4], [3.44, 1.51, 36.32], [3.4, 3.15, 34.2], [1.99, 2.33, 33.08], [3.44, 1.52, 31.94], [3.38, 3.16, 29.83], [3.41, 1.52, 27.73], [1.95, 2.3, 26.55], [3.42, 3.17, 25.54], [3.31, 6.41, 36.32], [3.27, 8.05, 34.2], [1.85, 7.23, 33.08], [3.31, 6.42, 31.94], [3.25, 8.05, 29.83], [3.31, 6.43, 27.69], [1.88, 7.22, 26.54], [3.39, 8.05, 25.41]], "relaxed_positions_A": [[0.37, 0.28, 7.25], [1.93, 3.44, 7.14], [3.63, 6.02, 7.15], [1.78, 5.73, 7.02], [3.84, 7.83, 6.91], [3.89, 4.18, 6.88], [0.31, 2.14, 6.99], [1.01, 17.14, 8.53], [4.8, 3.05, 8.55], [0.92, 6.09, 8.63], [4.77, 6.1, 8.7], [1.03, 8.07, 8.52], [0.88, 4.14, 8.86], [2.91, 2.0, 8.55], [-1.89, 17.13, 10.3], [1.91, 2.96, 10.31], [3.82, 6.05, 10.31], [1.92, 6.18, 10.29], [3.87, 8.07, 10.24], [3.79, 4.1, 10.27], [-0.02, 1.94, 10.28], [2.87, 0.01, 11.94], [4.78, 3.03, 11.94], [0.96, 6.06, 11.94], [4.78, 6.07, 11.94], [0.96, 8.02, 11.94], [0.96, 4.11, 11.94], [2.87, 1.97, 11.94], [0.0, 0.01, 13.59], [1.91, 3.03, 13.59], [3.82, 6.06, 13.59], [1.91, 6.07, 13.59], [3.82, 8.02, 13.59], [3.82, 4.11, 13.59], [0.0, 1.97, 13.59], [2.87, 0.01, 15.25], [4.78, 3.03, 15.25], [0.96, 6.06, 15.25], [4.78, 6.07, 15.25], [0.96, 8.02, 15.25], [0.96, 4.11, 15.25], [2.87, 1.97, 15.25], [0.0, 0.01, 16.9], [1.91, 3.03, 16.9], [3.82, 6.06, 16.9], [1.91, 6.07, 16.9], [3.82, 8.02, 16.9], [3.82, 4.11, 16.9], [0.0, 1.97, 16.9], [2.87, 0.01, 18.56], [4.78, 3.03, 18.56], [0.96, 6.06, 18.56], [4.78, 6.07, 18.56], [0.96, 8.02, 18.56], [0.96, 4.11, 18.56], [2.87, 1.97, 18.56], [-1.83, 17.13, 20.14], [1.92, 3.0, 20.15], [3.8, 6.01, 20.22], [1.89, 6.05, 20.22], [3.82, 8.0, 20.24], [3.83, 4.06, 20.26], [-0.0, 1.93, 20.21], [3.09, -0.01, 21.94], [4.83, 2.9, 21.93], [0.89, 5.99, 21.87], [4.72, 6.0, 21.9], [0.88, 7.96, 21.85], [0.86, 4.0, 21.75], [2.92, 1.96, 21.84], [-1.46, 16.96, 23.3], [2.02, 3.25, 23.34], [3.71, 6.61, 23.41], [2.07, 5.61, 23.3], [-0.82, 9.04, 24.31], [4.75, 4.04, 24.25], [0.09, 1.75, 23.79], [2.28, 8.85, 7.25], [3.85, 12.01, 7.14], [-0.19, 14.59, 7.15], [3.69, 14.31, 7.02], [0.01, 16.41, 6.91], [0.07, 12.75, 6.88], [2.22, 10.71, 6.99], [-0.9, 8.57, 8.53], [0.98, 11.62, 8.55], [2.83, 14.66, 8.63], [0.95, 14.67, 8.7], [2.94, 16.64, 8.52], [2.79, 12.71, 8.86], [-0.91, 10.57, 8.55], [1.93, 8.55, 10.3], [3.82, 11.54, 10.31], [-0.01, 14.63, 10.31], [3.83, 14.75, 10.29], [0.05, 16.65, 10.24], [-0.03, 12.67, 10.27], [1.89, 10.51, 10.28], [-0.96, 8.58, 11.94], [0.96, 11.61, 11.94], [2.87, 14.63, 11.94], [0.96, 14.65, 11.94], [2.87, 16.6, 11.94], [2.87, 12.68, 11.94], [-0.96, 10.55, 11.94], [1.91, 8.58, 13.59], [3.82, 11.61, 13.59], [0.0, 14.63, 13.59], [3.82, 14.65, 13.59], [0.0, 16.6, 13.59], [0.0, 12.68, 13.59], [1.91, 10.55, 13.59], [-0.96, 8.58, 15.25], [0.96, 11.61, 15.25], [2.87, 14.63, 15.25], [0.96, 14.65, 15.25], [2.87, 16.6, 15.25], [2.87, 12.68, 15.25], [-0.96, 10.55, 15.25], [1.91, 8.58, 16.9], [3.82, 11.61, 16.9], [0.0, 14.63, 16.9], [3.82, 14.65, 16.9], [0.0, 16.6, 16.9], [0.0, 12.68, 16.9], [1.91, 10.55, 16.9], [-0.96, 8.58, 18.56], [0.96, 11.61, 18.56], [2.87, 14.63, 18.56], [0.96, 14.65, 18.56], [2.87, 16.6, 18.56], [2.87, 12.68, 18.56], [-0.96, 10.55, 18.56], [1.91, 8.56, 20.21], [3.83, 11.65, 20.16], [0.02, 14.67, 20.2], [3.85, 14.65, 20.21], [0.08, 16.66, 20.27], [0.03, 12.71, 20.22], [1.92, 10.55, 20.23], [-0.98, 8.63, 21.88], [0.96, 11.63, 21.84], [2.93, 14.63, 21.99], [1.06, 14.83, 21.79], [3.08, 16.57, 21.85], [2.9, 12.72, 21.84], [-0.97, 10.56, 21.78], [1.95, 8.54, 23.36], [3.83, 11.6, 23.37], [0.08, 14.7, 23.39], [2.96, 14.52, 24.04], [1.53, 17.05, 24.11], [0.05, 12.81, 23.36], [1.77, 10.5, 23.44], [3.16, 11.34, 36.31], [3.12, 12.97, 34.19], [1.71, 12.16, 33.07], [3.16, 11.34, 31.94], [3.09, 12.99, 29.82], [3.14, 11.36, 27.69], [1.7, 12.18, 26.49], [3.12, 13.11, 25.52], [4.66, 8.89, 36.31], [-1.11, 10.52, 34.19], [3.21, 9.71, 33.07], [4.66, 8.89, 31.94], [-1.14, 10.56, 29.83], [4.67, 8.9, 27.76], [3.21, 9.72, 26.59], [-1.05, 10.44, 25.6], [3.02, 16.24, 36.31], [4.89, 0.72, 34.19], [1.57, 17.06, 33.07], [3.02, 16.24, 31.94], [4.87, 0.74, 29.83], [3.03, 16.27, 27.71], [1.56, 17.05, 26.65], [4.83, 0.73, 25.39], [-1.21, 13.79, 36.31], [-1.25, 15.42, 34.19], [3.07, 14.61, 33.07], [-1.21, 13.79, 31.94], [-1.28, 15.43, 29.83], [-1.2, 13.82, 27.71], [3.07, 14.66, 26.65], [-1.27, 15.41, 25.37], [0.29, 11.34, 36.31], [0.25, 12.97, 34.19], [-1.16, 12.16, 33.07], [0.29, 11.34, 31.94], [0.23, 12.99, 29.83], [0.32, 11.37, 27.71], [-1.16, 12.19, 26.6], [0.2, 12.97, 25.42], [1.8, 8.89, 36.31], [1.75, 10.52, 34.19], [0.34, 9.71, 33.07], [1.79, 8.89, 31.94], [1.74, 10.54, 29.83], [1.83, 8.88, 27.7], [0.42, 9.71, 26.64], [1.78, 10.5, 25.39], [4.8, 3.99, 36.31], [4.76, 5.62, 34.19], [3.34, 4.81, 33.07], [4.8, 3.99, 31.94], [4.74, 5.63, 29.84], [4.8, 4.0, 27.74], [3.3, 4.82, 26.59], [4.78, 5.53, 25.52], [0.57, 1.54, 36.31], [0.53, 3.17, 34.19], [4.85, 2.36, 33.07], [0.56, 1.54, 31.94], [0.5, 3.17, 29.83], [0.56, 1.53, 27.7], [4.82, 2.32, 26.64], [0.37, 3.12, 25.44], [0.16, 16.24, 36.31], [2.03, 0.72, 34.19], [-1.3, 17.06, 33.07], [0.15, 16.24, 31.94], [1.99, 0.72, 29.83], [0.11, 16.24, 27.69], [-1.31, 17.06, 26.5], [2.13, 0.63, 25.42], [1.66, 13.79, 36.31], [1.62, 15.42, 34.19], [0.2, 14.61, 33.07], [1.66, 13.79, 31.94], [1.58, 15.43, 29.82], [1.63, 13.8, 27.69], [0.2, 14.61, 26.53], [1.66, 15.45, 25.38], [0.43, 6.44, 36.31], [0.39, 8.07, 34.19], [4.71, 7.26, 33.07], [0.43, 6.44, 31.94], [0.38, 8.08, 29.84], [0.44, 6.43, 27.72], [4.72, 7.24, 26.64], [0.35, 8.07, 25.54], [1.93, 3.99, 36.31], [1.89, 5.62, 34.19], [0.48, 4.81, 33.07], [1.93, 3.99, 31.94], [1.87, 5.61, 29.82], [1.91, 3.96, 27.68], [0.52, 4.8, 26.58], [1.87, 5.68, 25.43], [3.43, 1.54, 36.31], [3.39, 3.17, 34.19], [1.98, 2.36, 33.07], [3.43, 1.54, 31.94], [3.36, 3.19, 29.83], [3.4, 1.54, 27.72], [1.95, 2.31, 26.55], [3.42, 3.19, 25.57], [3.3, 6.44, 36.31], [3.26, 8.07, 34.19], [1.84, 7.26, 33.07], [3.29, 6.44, 31.94], [3.24, 8.08, 29.84], [3.3, 6.44, 27.7], [1.87, 7.24, 26.59], [3.36, 8.06, 25.45]], "largest_force_eV_per_A": 0.036}, "notes_on_the_results": {"known_limit": "The crystals have begun to react or mix, which the values include, where atoms have lost at least half of their shortest bonds to their own crystal and are bonded to the other: 2 Ga of InGaZnO₄ (from O to V), 1 O of InGaZnO₄ (from Zn to V), 1 O of InGaZnO₄ (from In to V) and 2 O of InGaZnO₄ (from Ga to V). Against measurements of liquid metals on crystals with a gap, this method's works of separation did worse than predicting no change. They are those of ideal, clean faces, and can be many times the measured ones, above all on diamond, SiC and nitrides. Our DFT code often warns that a k-mesh, which is shifted off Γ, lacks the crystal's symmetry. For 107 bulk crystals with that warning, the HSE06 gaps were within 0.1 eV of VASP's. Its effect on the slabs is untested.", "warnings": ["The Fermi level has reached r²SCAN's own conduction band, whose carriers hold it back, so the barriers are less sure. The edges are read just behind the relaxed atoms.", "A negative barrier's size isn't reliable, since the edges were corrected after the charge had settled, and the k-mesh misses the band's extremum. It means that there is little or no barrier, and that the other is about the gap.", "The joined cell has rearranged, moving an atom of O in InGaZnO₄ by 1.7 Å, and another search could end elsewhere."]}, "run_times": ["structure search with the learned potential PET-MAD and D3 (266 atoms): 1,389 s on 16 vCPUs (AMD EPYC).", "r²SCAN+rVV10 potentials and edges of a bulk crystal in our DFT code (7 atoms): 7 s on 16 vCPUs (AMD EPYC).", "HSE06 band edges of a bulk crystal in our DFT code (7 atoms): 10 s on 16 vCPUs (AMD EPYC).", "r²SCAN+rVV10 relaxation of a slab in our DFT code (266 atoms): 566 s on 60 vCPUs (AMD EPYC).", "r²SCAN+rVV10 single point of a slab in our DFT code (266 atoms): 305 s on 60 vCPUs (AMD EPYC).", "r²SCAN+rVV10 relaxation of a slab in our DFT code, 2 runs (112 to 154 atoms): 191 to 217 s each on 16 vCPUs (AMD EPYC).", "r²SCAN+rVV10 single point of a slab in our DFT code, 2 runs (112 to 154 atoms): 111 to 134 s each on 16 vCPUs (AMD EPYC)."]}